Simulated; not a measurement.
{"series": "Adsorption of chlorinating gases on Si(111), with one CH₃ on each top Si atom", "what_changes": "the gas", "about": "These values are gathered from the members' own records, and the series may have further members that aren't given here. A pair of members is compared in the methods that have both. The methods disagree on it if two put it in opposite orders, each by more than any stated margin, and it's otherwise too close to tell if one is within that margin. Signs are counted likewise. A percentage is null where the mean size is within the margin. Agreement between methods doesn't show that they're right.", "quantities": [{"quantity": "adsorption energy, in eV", "methods_and_checks": ["Plane-wave PAW DFT, with one adsorbate in a periodic slab's cell. A learned potential proposed the poses, r²SCAN+rVV10 relaxed the best, and the other functionals took its lowest structure, which they relaxed again on metals and left as it was elsewhere, so another form may be lower in them. Each value is for the lowest structure found in which the adsorbate stays whole, counted from the clean slab and the free adsorbate, and is negative for binding. A member that reacted in every start, or in effect in its lowest structure, is missing. Reactions weren't searched for and no barrier was calculated, so a member with no remark on a lower product may be only metastable too. Members can also differ in their cell, as each one's coverage shows, and unlike surfaces in their slab's thickness and in how fully they're ended."], "members": [{"member": "HCl", "note": "0.9 per nm²; no bond to the surface; its class is unchecked against measurements", "r²SCAN+rVV10": -0.14, "rev-vdW-DF2": -0.13, "RPBE-D3": -0.15, "HSE06-D3": -0.15, "ωB97M-V": -0.13}, {"member": "Cl2", "note": "0.9 per nm²; no bond to the surface; its class is unchecked against measurements; its own record has a doubt", "r²SCAN+rVV10": -0.2, "rev-vdW-DF2": -0.19, "RPBE-D3": -0.19, "HSE06-D3": -0.19}, {"member": "BCl3", "note": "0.9 per nm²; no bond to the surface; its class is unchecked against measurements", "r²SCAN+rVV10": -0.3, "rev-vdW-DF2": -0.27, "RPBE-D3": -0.27, "HSE06-D3": -0.33, "ωB97M-V": -0.34}], "agreement": {"margin": 0.05, "all methods": {"on_each_member's_sign": {"agree": 3, "disagree": 0}, "on_each_pair's_order": {"agree": 2, "disagree": 0, "too_close_to_tell": 1}}, "rev-vdW-DF2 against r²SCAN+rVV10": {"on_each_member's_sign": {"agree": 3, "disagree": 0}, "on_each_pair's_order": {"agree": 3, "disagree": 0}, "mean_difference": 0.0167, "mean_absolute_difference_as_percent_of_the_mean_size": 7.8, "mean_absolute_difference_in_changes_between_members_as_percent_of_their_mean_size": 12.5}, "RPBE-D3 against r²SCAN+rVV10": {"on_each_member's_sign": {"agree": 3, "disagree": 0}, "on_each_pair's_order": {"agree": 2, "disagree": 0, "too_close_to_tell": 1}, "mean_difference": 0.01, "mean_absolute_difference_as_percent_of_the_mean_size": 7.8, "mean_absolute_difference_in_changes_between_members_as_percent_of_their_mean_size": 25.0}, "HSE06-D3 against r²SCAN+rVV10": {"on_each_member's_sign": {"agree": 3, "disagree": 0}, "on_each_pair's_order": {"agree": 2, "disagree": 0, "too_close_to_tell": 1}, "mean_difference": -0.01, "mean_absolute_difference_as_percent_of_the_mean_size": 7.8, "mean_absolute_difference_in_changes_between_members_as_percent_of_their_mean_size": 25.0}, "ωB97M-V against r²SCAN+rVV10": {"on_each_member's_sign": {"agree": 2, "disagree": 0}, "on_each_pair's_order": {"agree": 1, "disagree": 0}, "mean_difference": -0.015, "mean_absolute_difference_as_percent_of_the_mean_size": 11.4, "mean_absolute_difference_in_changes_between_members_as_percent_of_their_mean_size": 31.3}}}]}